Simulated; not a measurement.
{"material": "P6₃/mmc BN(0001) on F-43m BP(111)B", "family": "junctions of semiconductors and insulators", "design": {"substrate": "BP", "film": "BN", "fit": 1}, "method": "One abrupt interface between two stoichiometric slabs in vacuum, at 0 K, with the film strained to the substrate. Indices are on the axes of each space group's standard setting. Each crystal was relaxed beforehand in r²SCAN+rVV10 in VASP. The learned potential PET-MAD ranked its faces and endings, and with D3 chose the arrangement, and but for magnetic metals and some other magnets set the film's thinning and inner displacements and each slab's far face, which DFT holds as they are. r²SCAN+rVV10 in our DFT code (PAW, 480 eV, dipole correction) relaxed up to 6 Å on each side of the interface, and the same atoms of each slab alone, for up to three pairs of endings. The values are those of the pair with the highest work of separation less the cost of its two cuts, which is the potential's less what the bare slabs gain in DFT. Band edges are those of the unstrained bulk crystals in HSE06, plus any spin–orbit shift from r²SCAN in VASP, lined up by the atoms' potentials in each slab's middle, and followed to the interface along any field there.", "check_against_measurements": {"summary": "The valence offsets were compared with published measurements on 103 pairs, whatever face was measured, and the conduction offsets on 40, many of them derived from measured gaps. They were 0.91 and 0.93 eV off (root mean square). Half of the valence offsets were within 0.38 eV, but 19 missed by over 1 eV, and the worst by 3.9 eV. Sorted afterwards, those with a face that is said to be made neutral by a partly filled plane, or with a warning of a field, did no better than predicting no change, and those with a gap of over 6 eV were about 1.2 eV off. The work and the dipole are unchecked. About a fifth of the library was added after this comparison: most of its magnets, ordered alloys and semimetals, every crystal of over 24 atoms, and those with Pr, Nd or a noble gas.", "properties": {"valence offset": {"bar": "missed, with a mean error in a change of 0.92 eV, against a bar of 0.35 and 1.76 for predicting no change", "least_change_taken_as_resolved": "0.95 eV"}, "conduction offset": {"bar": "missed, with a mean error in a change of 0.70 eV, against a bar of 0.35 and 1.42 for predicting no change", "least_change_taken_as_resolved": "0.95 eV"}}}, "known_limit": "Our DFT code often warns that a k-mesh, which is shifted off Γ, lacks the crystal's symmetry. For 107 bulk crystals with that warning, the HSE06 gaps were within 0.1 eV of VASP's. Its effect on the slabs is untested.", "warnings": ["Nothing tests how far the two crystals would react in time, or whether this interface could be grown. Other faces, endings or oxygen contents can give very different values."], "caution": "Some of these results are doubtful; see the notes after them.", "substrate": {"formula": "BP", "space_group": "F-43m", "lattice_lengths_A": [4.527, 4.527, 4.527], "face": "(111)B", "cells_in_the_ending": 4, "outer_planes_before_relaxing": "B, P₄ at 2.0 Å, B₄ at 2.6 Å", "on_the_relaxed_bare_face": "each element's outermost atom lies at a depth of 0.0 Å for B and 0.6 Å for P", "hse06_gap_eV": 1.95, "r2scan_rvv10_gap_without_spin_orbit_coupling_eV": 1.38, "spin_orbit_coupling_included": false, "bare_ionisation_energy_eV": 5.72, "bare_electron_affinity_eV": 3.77}, "film": {"formula": "BN", "space_group": "P6_3/mmc", "lattice_lengths_A": [2.502, 2.502, 6.471], "face": "(0001)", "cells_in_the_ending": 1, "outer_planes_before_relaxing": "BN, BN at 3.2 Å", "on_the_relaxed_bare_face": "each element's outermost atom lies at a depth of 0.0 Å for N and 0.0 Å for B", "note": "The lattice lengths are the unstrained crystal's, and the bare levels the strained film's.", "hse06_gap_eV": 5.52, "r2scan_rvv10_gap_without_spin_orbit_coupling_eV": 4.72, "spin_orbit_coupling_included": false, "bare_ionisation_energy_eV": 6.19, "bare_electron_affinity_eV": 0.67}, "fit": "7 cells of BN(0001) on 4 of BP(111)B, with [41-50] along [10-1], in 35.5 Å² and 156 atoms; the film is strained by −3.3% and −3.3% in the plane and −1.8% along its normal", "values": {"valence_offset_eV": -0.97, "conduction_offset_eV": 2.6, "work_of_separation_J_per_m2": 0.37, "shortest_distance_across_A": 2.88, "interface_dipole_eV": -0.5, "alignment": "straddling (type I), with the lower conduction edge in BP and the higher valence edge in BP"}, "standard_errors": {"work_of_separation_J_per_m2": 0.02, "valence_offset_eV": 0.46, "conduction_offset_eV": 0.46, "interface_dipole_eV": 0.1, "shortest_distance_across_A": 0.24}, "definitions": {"valence_offset_eV": "The film's valence edge less the substrate's.", "conduction_offset_eV": "The film's conduction edge less the substrate's.", "work_of_separation_J_per_m2": "The energy to part the interface into two relaxed slabs, with the film still strained.", "shortest_distance_across_A": "The shortest distance between an atom of the substrate and one of the film.", "interface_dipole_eV": "How far joining raises the film's levels against the substrate's, from where a common vacuum level puts them.", "standard_errors": "Rough allowances for tied endings, a field in a slab, charge in r²SCAN's bands or a semimetal's gap on the k-mesh. They aren't statistical, and leave out the method's own error."}, "search": ["the learned potential PET-MAD, with D3's dispersion, relaxed 32 placings of 2 pairs of endings, and has a work of separation of 0.35 J/m² for this one", "BP(111)B is made neutral by a partly filled outer plane, and ends, before relaxing and in 4 cells of its face, in B, P₄ at 2.0 Å, B₄ at 2.6 Å", "BN ends, before relaxing and in one cell of its face, in BN, BN at 3.2 Å"], "other_endings": ["in the same DFT with BP ending in P₃, B₄ at 0.7 Å, P₄ at 2.6 Å, which ranks 0.03 J/m² behind: valence offset −0.04 eV, conduction offset +3.52 eV, dipole −0.30 eV and work of separation 0.32 J/m², with a bare ionisation energy of 6.45 eV for BP and B–P nearest across (its joined cell's furthest atom, of B, moved 0.47 Å; less sure, for states deep in a bare slab's gap)", "another pair of endings ties with the first, in this ranking or in the potential's alone, so its values could have come first"], "bonding": "shortest distance across 2.88 Å (N–B, the film's atom first); contacts within 1.17 times their covalent radii and 0.7 Å of both atoms' shortest: none", "structure": {"cell_A": [[6.402, 0.0, 0.0], [-3.201, 5.544, 0.0], [0.0, 0.0, 56.0]], "symbols": "B B B P P P P B B B B P P P P B B B B P P P P B B B B P P P P B B B B P P P P B B B B P P P P B B B B P P P P B B B B P P P P B B B B P P P P B B N B N B N B N B N B N B N B N B N B N B N B N B N B N B N B N B N B N B N B N B N B N B N B N B N B N B N B N B N B N B N B N B N B N B N B N B N B N B N B N B N B N", "substrate_atoms": 72, "positions_from_the_learned_potential_A": [[-1.55, 2.75, 7.49], [0.0, 0.06, 7.49], [1.55, 2.75, 7.49], [1.67, 0.9, 7.67], [-0.0, 3.78, 7.66], [4.74, 0.89, 7.67], [3.2, 3.7, 7.72], [0.0, 3.71, 9.71], [1.61, 0.92, 9.71], [3.2, 3.7, 9.76], [4.8, 0.92, 9.71], [3.2, 1.84, 10.37], [1.6, 4.63, 10.37], [0.0, 1.85, 10.35], [-1.59, 4.62, 10.37], [1.6, 4.62, 12.33], [3.2, 1.85, 12.33], [-1.6, 4.62, 12.33], [0.0, 1.85, 12.33], [-1.6, 2.77, 12.98], [-0.0, 0.0, 12.98], [1.6, 2.77, 12.98], [3.2, 0.0, 12.98], [0.0, 0.0, 14.94], [4.8, 2.77, 14.94], [3.2, 0.0, 14.94], [1.6, 2.77, 14.94], [0.0, 3.7, 15.59], [1.6, 0.92, 15.59], [3.2, 3.7, 15.59], [4.8, 0.92, 15.59], [1.6, 0.92, 17.55], [-0.0, 3.7, 17.55], [4.8, 0.92, 17.55], [3.2, 3.7, 17.55], [1.6, 4.62, 18.21], [3.2, 1.85, 18.21], [-1.6, 4.62, 18.21], [0.0, 1.85, 18.21], [3.2, 1.85, 20.17], [1.6, 4.62, 20.17], [-0.0, 1.85, 20.17], [-1.6, 4.62, 20.17], [0.0, 0.0, 20.82], [4.8, 2.77, 20.82], [3.2, 0.0, 20.82], [1.6, 2.77, 20.82], [-1.6, 2.77, 22.78], [-0.0, 0.0, 22.78], [1.6, 2.77, 22.78], [3.2, 0.0, 22.78], [1.6, 0.92, 23.43], [-0.0, 3.7, 23.43], [4.8, 0.92, 23.43], [3.2, 3.7, 23.43], [-0.0, 3.69, 25.43], [1.58, 0.91, 25.38], [3.2, 3.72, 25.38], [4.82, 0.91, 25.38], [3.2, 1.84, 25.89], [1.6, 4.62, 26.09], [-0.0, 1.84, 26.09], [-1.61, 4.62, 26.09], [1.67, 4.66, 28.11], [3.2, 1.84, 27.72], [-1.67, 4.66, 28.11], [-0.0, 1.76, 28.11], [4.75, 2.74, 28.68], [3.2, 5.54, 28.89], [1.65, 2.74, 28.68], [3.2, 0.05, 28.68], [3.2, 1.84, 29.44], [-0.57, 2.73, 48.51], [4.47, 2.99, 48.51], [4.48, 2.96, 45.23], [-0.55, 2.7, 45.23], [-0.56, 2.72, 41.98], [4.47, 2.98, 41.98], [4.47, 2.98, 38.8], [-0.56, 2.72, 38.8], [-0.66, 2.7, 35.56], [4.37, 2.96, 35.56], [4.31, 2.96, 32.34], [-0.73, 2.7, 32.25], [3.55, 1.93, 48.51], [2.18, 2.2, 48.51], [2.2, 2.17, 45.23], [3.57, 1.91, 45.23], [3.55, 1.93, 41.98], [2.18, 2.19, 41.98], [2.18, 2.19, 38.8], [3.55, 1.93, 38.8], [3.45, 1.9, 35.56], [2.08, 2.17, 35.57], [2.02, 2.17, 32.36], [3.39, 1.91, 32.46], [5.38, 0.35, 48.51], [4.01, 0.61, 48.51], [4.03, 0.59, 45.23], [5.4, 0.32, 45.23], [5.38, 0.34, 41.98], [4.01, 0.61, 41.98], [4.01, 0.61, 38.8], [5.38, 0.34, 38.8], [5.28, 0.32, 35.56], [3.91, 0.58, 35.57], [3.85, 0.59, 32.36], [5.22, 0.32, 32.31], [1.26, 1.14, 48.51], [-0.11, 1.41, 48.51], [-0.09, 1.38, 45.23], [1.28, 1.12, 45.23], [1.27, 1.13, 41.98], [-0.11, 1.4, 41.98], [-0.11, 1.4, 38.8], [1.27, 1.13, 38.8], [1.17, 1.11, 35.56], [-0.21, 1.38, 35.55], [-0.27, 1.38, 32.27], [1.11, 1.11, 32.3], [-0.11, 5.1, 48.51], [-1.48, 5.37, 48.51], [-1.46, 5.34, 45.23], [-0.09, 5.08, 45.23], [-0.11, 5.09, 41.98], [-1.48, 5.36, 41.98], [-1.48, 5.36, 38.8], [-0.11, 5.09, 38.8], [-0.21, 5.07, 35.56], [-1.58, 5.34, 35.55], [-1.64, 5.34, 32.27], [-0.27, 5.08, 32.28], [1.72, 3.52, 48.51], [0.35, 3.78, 48.51], [0.37, 3.76, 45.23], [1.74, 3.49, 45.23], [1.72, 3.51, 41.98], [0.35, 3.77, 41.98], [0.35, 3.77, 38.8], [1.72, 3.51, 38.8], [1.62, 3.49, 35.56], [0.25, 3.75, 35.55], [0.19, 3.76, 32.25], [1.56, 3.49, 32.29], [-2.39, 4.31, 48.51], [2.64, 4.57, 48.51], [2.66, 4.55, 45.23], [-2.37, 4.28, 45.23], [-2.39, 4.3, 41.98], [2.64, 4.57, 41.98], [2.64, 4.57, 38.8], [-2.39, 4.3, 38.8], [3.91, 4.28, 35.55], [2.54, 4.54, 35.56], [2.48, 4.55, 32.28], [3.85, 4.28, 32.29]], "relaxed_positions_A": [[-1.55, 2.75, 7.49], [0.0, 0.06, 7.49], [1.55, 2.75, 7.49], [1.67, 0.9, 7.67], [-0.0, 3.78, 7.66], [4.74, 0.89, 7.67], [3.2, 3.7, 7.72], [0.0, 3.71, 9.71], [1.61, 0.92, 9.71], [3.2, 3.7, 9.76], [4.8, 0.92, 9.71], [3.2, 1.84, 10.37], [1.6, 4.63, 10.37], [0.0, 1.85, 10.35], [-1.59, 4.62, 10.37], [1.6, 4.62, 12.33], [3.2, 1.85, 12.33], [-1.6, 4.62, 12.33], [0.0, 1.85, 12.33], [-1.6, 2.77, 12.98], [0.0, 0.0, 12.98], [1.6, 2.77, 12.98], [3.2, 0.0, 12.98], [0.0, 0.0, 14.94], [4.8, 2.77, 14.94], [3.2, 0.0, 14.94], [1.6, 2.77, 14.94], [0.0, 3.7, 15.59], [1.6, 0.92, 15.59], [3.2, 3.7, 15.59], [4.8, 0.92, 15.59], [1.6, 0.92, 17.55], [0.0, 3.7, 17.55], [4.8, 0.92, 17.55], [3.2, 3.7, 17.55], [1.6, 4.62, 18.21], [3.2, 1.85, 18.21], [-1.6, 4.62, 18.21], [0.0, 1.85, 18.21], [3.2, 1.85, 20.17], [1.6, 4.62, 20.17], [0.0, 1.85, 20.17], [-1.6, 4.62, 20.17], [0.0, 0.0, 20.82], [4.8, 2.77, 20.82], [3.2, 0.0, 20.82], [1.6, 2.77, 20.82], [-1.6, 2.77, 22.78], [0.0, 0.0, 22.78], [1.6, 2.77, 22.78], [3.2, 0.0, 22.78], [1.6, 0.92, 23.43], [0.0, 3.7, 23.43], [4.8, 0.92, 23.43], [3.2, 3.7, 23.43], [0.0, 3.7, 25.42], [1.58, 0.91, 25.39], [3.2, 3.72, 25.39], [4.82, 0.91, 25.39], [3.2, 1.85, 25.9], [1.6, 4.62, 26.1], [0.0, 1.85, 26.1], [-1.6, 4.62, 26.1], [1.67, 4.66, 28.11], [3.2, 1.85, 27.74], [-1.66, 4.66, 28.11], [0.0, 1.77, 28.11], [4.76, 2.74, 28.68], [3.2, 5.55, 28.9], [1.66, 2.74, 28.68], [3.21, 0.06, 28.68], [3.21, 1.85, 29.47], [-0.65, 2.7, 48.54], [4.38, 2.96, 48.53], [4.4, 2.94, 45.26], [-0.63, 2.67, 45.26], [-0.65, 2.69, 42.0], [4.38, 2.96, 42.0], [4.38, 2.96, 38.83], [-0.65, 2.69, 38.83], [-0.67, 2.7, 35.57], [4.36, 2.96, 35.57], [4.31, 2.96, 32.3], [-0.72, 2.69, 32.24], [3.46, 1.91, 48.54], [2.09, 2.17, 48.53], [2.11, 2.15, 45.26], [3.48, 1.88, 45.26], [3.47, 1.9, 42.0], [2.09, 2.17, 42.0], [2.09, 2.17, 38.83], [3.47, 1.9, 38.83], [3.45, 1.91, 35.58], [2.08, 2.17, 35.58], [2.02, 2.17, 32.32], [3.4, 1.9, 32.34], [5.29, 0.32, 48.54], [3.92, 0.59, 48.53], [3.94, 0.56, 45.26], [5.31, 0.3, 45.26], [5.3, 0.32, 42.0], [3.92, 0.58, 42.0], [3.92, 0.58, 38.83], [5.3, 0.32, 38.83], [5.28, 0.32, 35.58], [3.91, 0.59, 35.58], [3.86, 0.58, 32.34], [5.22, 0.32, 32.36], [1.18, 1.12, 48.54], [-0.19, 1.38, 48.53], [-0.18, 1.35, 45.26], [1.2, 1.09, 45.26], [1.18, 1.11, 42.0], [-0.19, 1.37, 42.0], [-0.19, 1.37, 38.83], [1.18, 1.11, 38.83], [1.16, 1.12, 35.57], [-0.21, 1.38, 35.57], [-0.26, 1.37, 32.3], [1.11, 1.11, 32.33], [-0.19, 5.08, 48.54], [-1.57, 5.34, 48.53], [-1.55, 5.31, 45.26], [-0.18, 5.05, 45.26], [-0.19, 5.07, 42.0], [-1.56, 5.33, 42.0], [-1.56, 5.33, 38.83], [-0.19, 5.07, 38.83], [-0.21, 5.08, 35.57], [-1.58, 5.34, 35.57], [-1.64, 5.34, 32.31], [-0.26, 5.07, 32.29], [1.63, 3.49, 48.54], [0.26, 3.76, 48.53], [0.28, 3.73, 45.26], [1.65, 3.47, 45.26], [1.64, 3.49, 42.0], [0.26, 3.75, 42.0], [0.26, 3.75, 38.83], [1.64, 3.49, 38.83], [1.62, 3.49, 35.57], [0.25, 3.76, 35.57], [0.2, 3.75, 32.27], [1.57, 3.49, 32.29], [-2.48, 4.28, 48.54], [2.55, 4.55, 48.53], [2.57, 4.52, 45.26], [-2.46, 4.26, 45.26], [-2.48, 4.28, 42.0], [2.55, 4.54, 42.0], [2.55, 4.54, 38.83], [-2.48, 4.28, 38.83], [3.91, 4.28, 35.57], [2.54, 4.55, 35.58], [2.48, 4.54, 32.32], [3.85, 4.28, 32.33]], "largest_force_eV_per_A": 0.036}, "notes_on_the_results": {"warnings": ["Alone, the slab of BP has states deep in its gap, as a face that isn't fully reconstructed does. Its bare levels, the dipole and the work may therefore be far from a real surface's, and so may the line-up where the crystals hardly bond.", "In the slab of BN, the elements' potentials have shifted from the bulk's by amounts that differ by 0.32 eV, and their mean places its edges.", "The joined cell has rearranged, moving an atom of B in BP by 2.2 Å, and another search could end elsewhere.", "Alone, the slab of BP has rearranged, moving an atom of B by 2.2 Å, much as in the joined cell. Its bare levels are that slab's, and the work is measured against it."]}, "run_times": ["structure search with the learned potential PET-MAD and D3 (156 atoms): 514 s on 16 vCPUs (AMD EPYC).", "r²SCAN+rVV10 potentials and edges of a bulk crystal in our DFT code, 2 runs (2 to 4 atoms): 3 to 6 s each on 16 vCPUs (AMD EPYC, Intel Xeon).", "HSE06 band edges of a bulk crystal in our DFT code, 2 runs (2 to 4 atoms): 4 to 7 s each on 16 vCPUs (AMD EPYC, Intel Xeon).", "r²SCAN+rVV10 relaxation of a slab in our DFT code, 5 runs (72 to 156 atoms): 52 to 781 s each on 16 vCPUs (AMD EPYC).", "r²SCAN+rVV10 single point of a slab in our DFT code, 5 runs (72 to 156 atoms): 26 to 69 s each on 16 vCPUs (AMD EPYC, Intel Xeon)."]}